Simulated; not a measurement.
{"material": "I4/mcm TiSb₂(101) on P6₃/mmc SrAgP(10-10)", "family": "metals on semiconductors and insulators", "design": {"substrate": "SrAgP", "film": "TiSb2", "fit": 1}, "method": "One abrupt interface between two stoichiometric slabs in vacuum, at 0 K, with the film strained to the substrate. Indices are on the axes of each space group's standard setting. Each crystal was relaxed beforehand in r²SCAN+rVV10 in VASP. The learned potential PET-MAD ranked its faces and endings, and with D3 chose the arrangement, and but for magnetic metals and some other magnets set the film's thinning and inner displacements and each slab's far face, which DFT holds as they are. r²SCAN+rVV10 in our DFT code (PAW, 480 eV, dipole correction) relaxed up to 6 Å on each side of the interface, and the same atoms of each slab alone, for up to three pairs of endings. The values are those of the pair with the highest work of separation less the cost of its two cuts, which is the potential's less what the bare slabs gain in DFT. Band edges are those of the unstrained bulk crystals in HSE06, plus any spin–orbit shift from r²SCAN in VASP, lined up by the atoms' potentials in each slab's middle, and followed to the interface along any field there.", "check_against_measurements": {"summary": "The barriers were compared with published measurements on 249 pairs, whatever face was measured and with a pair's two barriers related by its measured gap, and were 0.45 eV off for electrons and 0.53 for holes (root mean square), with the largest misses on wide gaps. Their differences between two substrates under one metal beat predicting none, though for electrons only narrowly without the gaps of over 5 eV, but those between two metals on one substrate didn't: they were 0.44 eV off against 0.38, though 70% of those measured at 0.2 eV or more had the right sign. The works were compared with those of 62 pairs, mostly from liquid drops on ceramics or glass and then raised by 28% (the median by which the solid metals' calculated surface energies exceed their liquids' measured surface tensions), and were 0.76 J/m² too high on average, most of all on nitrides, SiC and diamond, and their differences were worse than predicting none (1.04 against 0.54 J/m²). The dipole is unchecked. Where two metals' barriers were calculated to differ by 0.65 eV or more, the measured difference was typically a third of that, so a ranking of metals is the calculation's, and may not hold in real contacts. The 25 electron barriers that were calculated at 0.6 eV or less, with 1.5 eV or more for holes, were 0.5 eV too low on average. About a fifth of the library was added after this comparison: most of its magnets, ordered alloys and semimetals, every crystal of over 24 atoms, and those with Pr, Nd or a noble gas. Eleven electron barriers with those metals, seven of them Cr's, were then 0.77 eV off, or 0.43 without Cr on BN, which was 2.2 eV too low. Three more were stopped unfinished.", "properties": {"electron barrier": {"bar": "missed, with an error in a change of substrate of 0.63 eV, against a bar of 0.40 and 1.31 for predicting no change", "least_change_taken_as_resolved": "0.65 eV"}, "hole barrier": {"bar": "missed, with an error in a change of substrate of 0.80 eV, against a bar of 0.40 and 1.71 for predicting no change", "least_change_taken_as_resolved": "0.8 eV"}}, "failed": {"a barrier's change between two metals on one substrate": "an error of 0.44 eV, against a bar of 0.40 and 0.38 for predicting no change", "work of separation": "an error in a change of 1.04 J/m², against a bar of 0.45 and 0.54 for predicting no change"}}, "known_limit": "Against measurements of liquid metals on crystals with a gap, this method's works of separation did worse than predicting no change. They are those of ideal, clean faces, and can be many times the measured ones, above all on diamond, SiC and nitrides.", "warnings": ["Nothing tests how far the two crystals would react in time, or whether this interface could be grown. Other faces, endings or oxygen contents can give very different values."], "caution": "Some of these results are doubtful; see the notes after them.", "substrate": {"formula": "SrAgP", "space_group": "P6_3/mmc", "lattice_lengths_A": [4.394, 4.394, 8.251], "face": "(10-10)", "cells_in_the_ending": 1, "outer_planes_before_relaxing": "Ag, P at 1.3 Å, Sr₂ at 2.5 Å", "on_the_relaxed_bare_face": "each element's outermost atom lies at a depth of 0.0 Å for Ag, 1.0 Å for P and 2.3 Å for Sr", "hse06_gap_eV": 0.94, "r2scan_rvv10_gap_without_spin_orbit_coupling_eV": 0.6, "spin_orbit_coupling_included": true, "bare_ionisation_energy_eV": 3.63, "bare_electron_affinity_eV": 2.69}, "film": {"formula": "TiSb2", "space_group": "I4/mcm", "lattice_lengths_A": [6.677, 6.677, 5.785], "face": "(101)", "cells_in_the_ending": 1, "outer_planes_before_relaxing": "Sb, Ti at 0.4 Å, Sb at 0.9 Å, Sb at 2.2 Å", "on_the_relaxed_bare_face": "each element's outermost atom lies at a depth of 0.0 Å for Sb and 0.7 Å for Ti", "note": "The lattice lengths are the unstrained crystal's, and the bare levels the strained film's.", "bare_work_function_eV": 4.39}, "fit": "5 cells of TiSb₂(101) on 4 of SrAgP(10-10), with [10-1] along [1-210], in 145.0 Å² and 234 atoms; the film is strained by −0.5% and −1.1% in the plane and +0.9% along its normal", "values": {"electron_barrier_eV": 1.02, "hole_barrier_eV": -0.08, "work_of_separation_J_per_m2": 1.03, "shortest_distance_across_A": 2.39, "interface_dipole_eV": 0.68}, "standard_errors": {"electron_barrier_eV": 0.2, "hole_barrier_eV": 0.2, "interface_dipole_eV": 0.2}, "definitions": {"electron_barrier_eV": "The substrate's conduction edge less the Fermi level.", "hole_barrier_eV": "The Fermi level less the substrate's valence edge.", "work_of_separation_J_per_m2": "The energy to part the interface into two relaxed slabs, with the film still strained.", "shortest_distance_across_A": "The shortest distance between an atom of the substrate and one of the film.", "interface_dipole_eV": "How far joining raises the film's levels against the substrate's, from where a common vacuum level puts them.", "standard_errors": "Rough allowances for tied endings, a field in a slab, charge in r²SCAN's bands or a semimetal's gap on the k-mesh. They aren't statistical, and leave out the method's own error."}, "search": ["the learned potential PET-MAD, with D3's dispersion, relaxed 32 placings, and has a work of separation of 1.17 J/m² for this one", "SrAgP ends, before relaxing and in one cell of its face, in Ag, P at 1.3 Å, Sr₂ at 2.5 Å", "TiSb₂ ends, before relaxing and in one cell of its face, in Sb, Ti at 0.4 Å, Sb at 0.9 Å, Sb at 2.2 Å"], "other_endings": [], "bonding": "shortest distance across 2.39 Å (Ti–P, the film's atom first); contacts within 1.17 times their covalent radii and 0.7 Å of both atoms' shortest: Ti–P 2.1 per nm² at 2.39–2.58 Å, Sb–Ag 6.9 per nm² at 2.65–2.91 Å, Ti–Ag 3.4 per nm² at 2.75–3.15 Å, Sb–Sr 2.8 per nm² at 3.25–3.57 Å", "structure": {"cell_A": [[-8.788, 0.0, 0.0], [-4.394, -16.502, 0.0], [0.0, 0.0, 50.4]], "symbols": "Ag P Sr Sr Ag P Ag P Sr Sr Ag P Ag P Sr Sr Ag P Ag P Sr Sr Ag P Ag P Sr Sr Ag P Ag P Sr Sr P Ag Ag P Sr Sr Ag P Ag P Sr Sr Ag P Ag P Sr Sr Ag P Ag P Sr Sr Ag P Ag P Sr Sr Ag P Ag P Sr Sr P Ag Ag P Sr Sr Ag P Ag P Sr Sr Ag P Ag P Sr Sr Ag P Ag P Sr Sr Ag P Ag P Sr Sr Ag P Ag P Sr Sr P Ag Ag P Sr Sr Ag P Ag P Sr Sr Ag P Ag P Sr Sr Ag P Ag P Sr Sr Ag P Ag P Sr Sr Ag P Ag P Sr Sr P Ag Sb Ti Sb Sb Ti Sb Sb Ti Sb Sb Ti Sb Sb Ti Sb Sb Ti Sb Sb Ti Sb Sb Ti Sb Sb Ti Sb Sb Ti Sb Sb Ti Sb Sb Ti Sb Sb Ti Sb Sb Ti Sb Sb Ti Sb Sb Ti Sb Sb Ti Sb Sb Ti Sb Sb Ti Sb Sb Ti Sb Sb Ti Sb Sb Ti Sb Sb Ti Sb Sb Ti Sb Sb Ti Sb Sb Ti Sb Sb Ti Sb Sb Ti Sb Sb Ti Sb Sb Ti Sb", "substrate_atoms": 144, "positions_from_the_learned_potential_A": [[-6.59, -2.07, 6.99], [-8.79, -2.07, 7.97], [-6.59, -8.24, 9.3], [-6.59, -4.13, 9.3], [-4.4, -2.06, 10.5], [-4.39, -6.19, 10.4], [-6.59, -6.19, 11.76], [-6.59, -2.06, 11.77], [-4.39, -8.25, 13.03], [-4.39, -4.13, 13.03], [-6.59, -2.06, 14.3], [-6.59, -6.19, 14.3], [-8.79, -6.19, 15.57], [-8.79, -2.06, 15.57], [-6.59, -8.25, 16.83], [-6.59, -4.13, 16.83], [-4.39, -2.06, 18.1], [-4.39, -6.19, 18.1], [-6.59, -6.19, 19.37], [-6.59, -2.06, 19.37], [-4.39, -8.25, 20.64], [-4.39, -4.13, 20.64], [-6.59, -2.06, 21.91], [-6.59, -6.19, 21.91], [-8.79, -6.19, 23.18], [-8.79, -2.06, 23.18], [-6.59, -8.25, 24.45], [-6.59, -4.13, 24.45], [-4.39, -2.06, 25.71], [-4.4, -6.2, 25.68], [-6.58, -6.28, 26.95], [-6.58, -2.11, 26.96], [-8.76, -8.34, 28.41], [-8.77, -4.02, 28.09], [-6.53, -6.22, 29.42], [-8.72, -5.78, 30.46], [-2.2, -2.07, 6.99], [-4.39, -2.07, 7.97], [-10.98, -8.24, 9.3], [-2.2, -4.13, 9.3], [-8.79, -2.06, 10.5], [-8.79, -6.19, 10.4], [-2.19, -6.19, 11.76], [-2.2, -2.06, 11.77], [-8.79, -8.25, 13.03], [-8.79, -4.13, 13.03], [-2.2, -2.06, 14.3], [-2.2, -6.19, 14.3], [-4.39, -6.19, 15.57], [-4.39, -2.06, 15.57], [-2.2, -8.25, 16.83], [-2.2, -4.13, 16.83], [-8.79, -2.06, 18.1], [-8.79, -6.19, 18.1], [-2.2, -6.19, 19.37], [-2.2, -2.06, 19.37], [-8.79, -8.25, 20.64], [-8.79, -4.13, 20.64], [-2.2, -2.06, 21.91], [-2.2, -6.19, 21.91], [-4.39, -6.19, 23.18], [-4.39, -2.06, 23.18], [-2.2, -8.25, 24.45], [-2.2, -4.13, 24.45], [-8.79, -2.09, 25.64], [-8.74, -6.17, 25.67], [-2.18, -6.25, 26.77], [-2.2, -2.07, 26.99], [-4.32, -8.27, 28.56], [-4.34, -4.23, 28.16], [-2.04, -6.16, 29.17], [-3.27, -5.36, 31.11], [-6.59, -10.32, 6.99], [-8.79, -10.32, 7.97], [-6.59, -16.5, 9.3], [-6.59, -12.38, 9.3], [-4.4, -10.32, 10.5], [-4.39, -14.44, 10.4], [-6.59, -14.44, 11.76], [-6.59, -10.31, 11.77], [-0.0, 0.0, 13.03], [-4.39, -12.38, 13.03], [-6.59, -10.31, 14.3], [-6.59, -14.44, 14.3], [-8.79, -14.44, 15.57], [-8.79, -10.31, 15.57], [-2.2, 0.0, 16.83], [-6.59, -12.38, 16.83], [-4.39, -10.31, 18.1], [-4.39, -14.44, 18.1], [-6.59, -14.44, 19.37], [-6.59, -10.31, 19.37], [-0.0, 0.0, 20.64], [-4.39, -12.38, 20.64], [-6.59, -10.31, 21.91], [-6.59, -14.44, 21.91], [-8.79, -14.44, 23.18], [-8.79, -10.31, 23.18], [-2.2, 0.0, 24.45], [-6.59, -12.38, 24.45], [-4.4, -10.22, 25.75], [-4.42, -14.43, 25.76], [-6.64, -14.4, 27.04], [-6.6, -10.24, 27.03], [-4.43, -0.39, 28.49], [-8.92, -12.26, 28.28], [-6.74, -13.8, 29.53], [-8.73, -14.65, 30.7], [-10.98, -10.32, 6.99], [-4.39, -10.32, 7.97], [-10.98, -16.5, 9.3], [-10.98, -12.38, 9.3], [-8.79, -10.32, 10.5], [-8.79, -14.44, 10.4], [-10.98, -14.44, 11.76], [-10.99, -10.31, 11.77], [-4.39, 0.0, 13.03], [-8.79, -12.38, 13.03], [-10.98, -10.31, 14.3], [-10.98, -14.44, 14.3], [-4.39, -14.44, 15.57], [-4.39, -10.31, 15.57], [-6.59, 0.0, 16.83], [-10.98, -12.38, 16.83], [-8.79, -10.31, 18.1], [-8.79, -14.44, 18.1], [-10.98, -14.44, 19.37], [-10.98, -10.31, 19.37], [-4.39, 0.0, 20.64], [-8.79, -12.38, 20.64], [-10.98, -10.31, 21.91], [-10.98, -14.44, 21.91], [-4.39, -14.44, 23.18], [-4.39, -10.31, 23.18], [-6.59, 0.0, 24.45], [-10.98, -12.38, 24.45], [-8.78, -10.28, 25.73], [-8.8, -14.43, 25.74], [-10.96, -14.52, 26.99], [-10.99, -10.27, 27.04], [-8.76, -0.17, 28.07], [-4.41, -12.19, 28.24], [-11.02, -14.99, 29.45], [-4.62, -14.61, 30.29], [-9.44, -8.28, 43.41], [-7.47, -6.18, 42.9], [-10.08, -4.98, 42.74], [-3.02, -7.03, 41.41], [-5.7, -6.06, 40.77], [-8.35, -7.12, 40.37], [-9.89, -5.08, 39.06], [-3.77, -6.1, 38.64], [-10.84, -8.38, 38.18], [-8.02, -7.09, 36.87], [-1.88, -6.07, 36.38], [-4.57, -7.06, 35.94], [-10.52, -8.44, 34.77], [-8.73, -6.11, 34.2], [-2.61, -5.0, 33.79], [-4.48, -7.71, 32.17], [-6.3, -5.57, 31.71], [-10.04, -7.46, 32.02], [-5.04, -11.58, 43.41], [-3.08, -9.48, 42.9], [-5.68, -8.28, 42.74], [-7.42, -10.33, 41.41], [-10.1, -9.36, 40.77], [-3.96, -10.42, 40.37], [-5.5, -8.38, 39.06], [-8.17, -9.4, 38.64], [-6.45, -11.68, 38.18], [-3.63, -10.39, 36.87], [-6.29, -9.34, 36.41], [-8.9, -10.41, 36.0], [-6.18, -11.65, 34.64], [-4.43, -9.47, 34.27], [-7.05, -8.32, 33.6], [-8.32, -10.34, 31.94], [-11.11, -9.9, 32.25], [-4.78, -10.52, 31.22], [-0.65, -1.67, 43.41], [-11.87, -16.08, 42.9], [-5.68, -14.88, 42.74], [-3.02, -0.43, 41.41], [-10.1, -15.96, 40.77], [-8.35, -0.51, 40.37], [-5.5, -14.98, 39.06], [-8.17, -16.0, 38.64], [-2.05, -1.78, 38.18], [-8.02, -0.49, 36.87], [-6.31, -15.97, 36.4], [-4.58, -0.47, 35.96], [-1.73, -1.76, 34.74], [-4.38, -16.06, 34.2], [-7.09, -14.88, 33.65], [-4.22, -0.41, 32.34], [-11.34, -15.81, 31.86], [-0.5, -0.71, 31.38], [-9.44, -14.88, 43.41], [-7.47, -12.78, 42.9], [-10.08, -11.58, 42.74], [-11.81, -13.63, 41.41], [-5.7, -12.66, 40.77], [-8.35, -13.72, 40.37], [-9.89, -11.68, 39.06], [-3.77, -12.7, 38.64], [-10.84, -14.98, 38.18], [-8.02, -13.69, 36.87], [-10.64, -12.72, 36.47], [-4.65, -13.72, 36.08], [-10.45, -14.96, 34.59], [-8.8, -12.58, 34.11], [-11.61, -11.72, 34.18], [-4.31, -13.68, 32.78], [-6.69, -12.61, 31.77], [-10.29, -12.63, 31.63], [-5.04, -4.97, 43.41], [-3.08, -2.88, 42.9], [-5.68, -1.68, 42.74], [-7.42, -3.73, 41.41], [-1.31, -2.76, 40.77], [-3.96, -3.81, 40.37], [-5.5, -1.78, 39.06], [-8.17, -2.8, 38.64], [-6.45, -5.08, 38.18], [-3.63, -3.79, 36.87], [-6.26, -2.76, 36.39], [-8.93, -3.79, 35.99], [-6.07, -5.06, 34.59], [-4.38, -2.76, 34.15], [-7.03, -1.75, 33.69], [-8.59, -3.82, 32.42], [-2.39, -2.58, 32.15], [-4.95, -3.21, 31.19]], "relaxed_positions_A": [[-6.59, -2.07, 6.99], [-8.79, -2.07, 7.97], [-6.59, -8.24, 9.3], [-6.59, -4.13, 9.3], [-4.4, -2.06, 10.5], [-4.39, -6.19, 10.4], [-6.59, -6.19, 11.76], [-6.59, -2.06, 11.77], [-4.39, -8.25, 13.03], [-4.39, -4.13, 13.03], [-6.59, -2.06, 14.3], [-6.59, -6.19, 14.3], [-8.79, -6.19, 15.57], [-8.79, -2.06, 15.57], [-6.59, -8.25, 16.83], [-6.59, -4.13, 16.83], [-4.39, -2.06, 18.1], [-4.39, -6.19, 18.1], [-6.59, -6.19, 19.37], [-6.59, -2.06, 19.37], [-4.39, -8.25, 20.64], [-4.39, -4.13, 20.64], [-6.59, -2.06, 21.91], [-6.59, -6.19, 21.91], [-8.79, -6.19, 23.18], [-8.79, -2.06, 23.18], [-6.59, -8.25, 24.45], [-6.59, -4.13, 24.45], [-4.38, -2.07, 25.7], [-4.4, -6.21, 25.69], [-6.57, -6.25, 26.97], [-6.58, -2.13, 26.97], [-8.73, -8.35, 28.36], [-8.78, -4.03, 28.09], [-6.54, -6.24, 29.45], [-8.72, -5.79, 30.46], [-2.2, -2.07, 6.99], [-4.39, -2.07, 7.97], [-10.98, -8.24, 9.3], [-2.2, -4.13, 9.3], [-8.79, -2.06, 10.5], [-8.79, -6.19, 10.4], [-2.19, -6.19, 11.76], [-2.2, -2.06, 11.77], [-8.79, -8.25, 13.03], [-8.79, -4.13, 13.03], [-2.2, -2.06, 14.3], [-2.2, -6.19, 14.3], [-4.39, -6.19, 15.57], [-4.39, -2.06, 15.57], [-2.2, -8.25, 16.83], [-2.2, -4.13, 16.83], [-8.79, -2.06, 18.1], [-8.79, -6.19, 18.1], [-2.2, -6.19, 19.37], [-2.2, -2.06, 19.37], [-8.79, -8.25, 20.64], [-8.79, -4.13, 20.64], [-2.2, -2.06, 21.91], [-2.2, -6.19, 21.91], [-4.39, -6.19, 23.18], [-4.39, -2.06, 23.18], [-2.2, -8.25, 24.45], [-2.2, -4.13, 24.45], [-8.79, -2.08, 25.64], [-8.73, -6.18, 25.69], [-2.17, -6.23, 26.77], [-2.2, -2.07, 27.0], [-4.33, -8.29, 28.52], [-4.34, -4.22, 28.17], [-2.04, -6.27, 29.19], [-3.16, -5.38, 31.16], [-6.59, -10.32, 6.99], [-8.79, -10.32, 7.97], [-6.59, -16.5, 9.3], [-6.59, -12.38, 9.3], [-4.4, -10.32, 10.5], [-4.39, -14.44, 10.4], [-6.59, -14.44, 11.76], [-6.59, -10.31, 11.77], [0.0, 0.0, 13.03], [-4.39, -12.38, 13.03], [-6.59, -10.31, 14.3], [-6.59, -14.44, 14.3], [-8.79, -14.44, 15.57], [-8.79, -10.31, 15.57], [-2.2, 0.0, 16.83], [-6.59, -12.38, 16.83], [-4.39, -10.31, 18.1], [-4.39, -14.44, 18.1], [-6.59, -14.44, 19.37], [-6.59, -10.31, 19.37], [0.0, 0.0, 20.64], [-4.39, -12.38, 20.64], [-6.59, -10.31, 21.91], [-6.59, -14.44, 21.91], [-8.79, -14.44, 23.18], [-8.79, -10.31, 23.18], [-2.2, 0.0, 24.45], [-6.59, -12.38, 24.45], [-4.4, -10.22, 25.73], [-4.42, -14.44, 25.77], [-6.64, -14.38, 27.05], [-6.61, -10.25, 27.02], [-4.43, -0.34, 28.41], [-8.93, -12.26, 28.26], [-6.74, -13.75, 29.54], [-8.71, -14.65, 30.67], [-10.98, -10.32, 6.99], [-4.39, -10.32, 7.97], [-10.98, -16.5, 9.3], [-10.98, -12.38, 9.3], [-8.79, -10.32, 10.5], [-8.79, -14.44, 10.4], [-10.98, -14.44, 11.76], [-10.99, -10.31, 11.77], [-4.39, 0.0, 13.03], [-8.79, -12.38, 13.03], [-10.98, -10.31, 14.3], [-10.98, -14.44, 14.3], [-4.39, -14.44, 15.57], [-4.39, -10.31, 15.57], [-6.59, 0.0, 16.83], [-10.98, -12.38, 16.83], [-8.79, -10.31, 18.1], [-8.79, -14.44, 18.1], [-10.98, -14.44, 19.37], [-10.98, -10.31, 19.37], [-4.39, 0.0, 20.64], [-8.79, -12.38, 20.64], [-10.98, -10.31, 21.91], [-10.98, -14.44, 21.91], [-4.39, -14.44, 23.18], [-4.39, -10.31, 23.18], [-6.59, 0.0, 24.45], [-10.98, -12.38, 24.45], [-8.79, -10.28, 25.71], [-8.79, -14.45, 25.75], [-10.97, -14.51, 26.97], [-10.99, -10.28, 27.04], [-8.76, -0.18, 28.1], [-4.43, -12.18, 28.2], [-11.01, -14.93, 29.46], [-4.6, -14.56, 30.26], [-9.42, -8.26, 43.45], [-7.45, -6.17, 42.94], [-10.06, -4.97, 42.78], [-3.0, -7.01, 41.45], [-5.68, -6.04, 40.81], [-8.33, -7.1, 40.41], [-9.87, -5.07, 39.1], [-3.75, -6.09, 38.68], [-10.82, -8.37, 38.22], [-8.0, -7.07, 36.91], [-1.88, -6.05, 36.45], [-4.58, -7.05, 35.98], [-10.6, -8.41, 34.82], [-8.73, -6.1, 34.25], [-2.58, -4.97, 33.83], [-4.55, -7.72, 32.2], [-6.29, -5.51, 31.72], [-10.09, -7.39, 32.08], [-5.02, -11.56, 43.45], [-3.06, -9.47, 42.94], [-5.66, -8.27, 42.78], [-7.4, -10.31, 41.45], [-10.08, -9.34, 40.81], [-3.94, -10.4, 40.41], [-5.48, -8.37, 39.1], [-8.15, -9.39, 38.68], [-6.43, -11.67, 38.22], [-3.61, -10.37, 36.91], [-6.29, -9.34, 36.46], [-8.92, -10.39, 36.03], [-6.17, -11.67, 34.67], [-4.46, -9.48, 34.3], [-7.11, -8.37, 33.73], [-8.39, -10.43, 32.1], [-11.19, -9.84, 32.23], [-4.82, -10.55, 31.23], [-0.63, -1.66, 43.45], [-11.85, -16.07, 42.94], [-5.66, -14.87, 42.78], [-3.0, -0.41, 41.45], [-10.08, -15.94, 40.81], [-8.33, -0.5, 40.41], [-5.48, -14.97, 39.1], [-8.15, -15.99, 38.68], [-2.03, -1.77, 38.22], [-8.0, -0.47, 36.91], [-6.31, -15.96, 36.47], [-4.58, -0.46, 36.01], [-1.71, -1.74, 34.76], [-4.39, -16.04, 34.29], [-7.1, -14.89, 33.75], [-4.17, -0.38, 32.37], [-11.31, -15.75, 31.89], [-0.47, -0.62, 31.42], [-9.42, -14.86, 43.45], [-7.45, -12.77, 42.94], [-10.06, -11.57, 42.78], [-11.79, -13.61, 41.45], [-5.68, -12.64, 40.81], [-8.33, -13.7, 40.41], [-9.87, -11.67, 39.1], [-3.75, -12.69, 38.68], [-10.82, -14.97, 38.22], [-8.0, -13.67, 36.91], [-10.65, -12.7, 36.52], [-4.63, -13.7, 36.13], [-10.48, -14.96, 34.64], [-8.81, -12.62, 34.19], [-11.58, -11.72, 34.17], [-4.34, -13.73, 32.8], [-6.68, -12.62, 31.81], [-10.39, -12.71, 31.64], [-5.02, -4.96, 43.45], [-3.06, -2.87, 42.94], [-5.66, -1.67, 42.78], [-7.4, -3.71, 41.45], [-1.29, -2.74, 40.81], [-3.94, -3.8, 40.41], [-5.48, -1.77, 39.1], [-8.15, -2.79, 38.68], [-6.43, -5.07, 38.22], [-3.61, -3.77, 36.91], [-6.26, -2.75, 36.43], [-8.92, -3.77, 36.03], [-6.05, -5.04, 34.6], [-4.38, -2.75, 34.19], [-6.99, -1.71, 33.69], [-8.6, -3.81, 32.47], [-2.36, -2.52, 32.19], [-4.87, -3.25, 31.23]], "largest_force_eV_per_A": 0.053}, "notes_on_the_results": {"warnings": ["The Fermi level has reached r²SCAN's own valence band, whose carriers hold it back, so the barriers are less sure. The edges are read just behind the relaxed atoms.", "A negative barrier's size isn't reliable, since the edges were corrected after the charge had settled, and the k-mesh misses the band's extremum. It means that there is little or no barrier, and that the other is about the gap.", "The joined cell has rearranged, moving an atom of Ag in SrAgP by 1.5 Å and an atom of Sb in TiSb₂ by 1.3 Å, and another search could end elsewhere.", "The crystals have begun to react or mix, and the values include that. These atoms have lost at least half of their shortest bonds to their own crystal, and are bonded to the other: 1 Ag of SrAgP (from P to Sb)."]}, "run_times": ["structure search with the learned potential PET-MAD and D3 (234 atoms): 260 s on 16 vCPUs (Intel Xeon).", "r²SCAN+rVV10 potentials and edges of a bulk crystal in our DFT code (6 atoms): 4 s on 16 vCPUs (AMD EPYC).", "HSE06 band edges of a bulk crystal in our DFT code (6 atoms): 20 s on 16 vCPUs (Intel Xeon).", "r²SCAN+rVV10 relaxation of a slab in our DFT code, 3 runs (90 to 234 atoms): 125 to 1,401 s each on 16 vCPUs (AMD EPYC).", "r²SCAN+rVV10 single point of a slab in our DFT code (234 atoms): 363 s on 60 vCPUs (AMD EPYC).", "r²SCAN+rVV10 single point of a slab in our DFT code, 2 runs (90 to 144 atoms): 80 to 170 s each on 16 vCPUs (AMD EPYC)."]}